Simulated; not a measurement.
{"formula": "Ta2Nb3", "space_group": "C2/m", "property": "plasma frequency and Fermi velocity", "method": {"name": "r²SCAN", "program": "The DFT code and BoltzTraP2 26.3.1", "known_error": "In our tests on 28 metals, its plasma frequencies missed the measured ones by 13% in the median and were mostly too high, most of all in the magnets Fe and FeSn, at 1.7 and 2.6 times the measured."}, "notes": ["BoltzTraP2 interpolated the bands from 16248 irreducible k-points. The sums over the Fermi surface are at 300 K, without spin–orbit coupling. The plasma frequency is Drude's, unscreened. All electrons are taken to have one mean free path λ, which isn't calculated. Correlations that make electrons heavier are left out."], "structure": {"cell": {"a": 14.029, "b": 4.659, "c": 5.733, "beta": 105.82}, "sites": [["Ta", "4i", 0.1014, 0, 0.1564], ["Ta", "4i", 0.3032, 0, 0.4562], ["Nb", "4i", 0.0991, 0, 0.6519], ["Nb", "4i", 0.2967, 0, 0.9468], ["Nb", "4i", 0.496, 0, 0.2451]], "relaxed_in": "r²SCAN", "starting_structure": "a guess, made by putting other elements into another crystal's structure, and relaxing or resizing it with learned potentials"}, "values": {"plasma_frequency_eV": 6.56, "rms_fermi_velocity_1e5_m_per_s": 4.82, "resistivity_times_mean_free_path_1e-16_ohm_m2": 6.01, "lowest_plasma_frequency_eV": 6.28, "highest_plasma_frequency_eV": 6.85, "resistivity_times_mean_free_path_along_best_axis_1e-16_ohm_m2": 5.7, "resistivity_times_mean_free_path_along_worst_axis_1e-16_ohm_m2": 6.45}, "ground_state": {"method": "r²SCAN", "program": "dft", "energy_above_hull_meV_per_atom": 0, "magnetic_order": "none"}, "notes_on_the_results": {"notes": ["The plasma frequency is 6.85 eV at 3° from the normal to the bc plane, 6.53 at 3° from c and 6.28 along b, with a root mean square of 6.56. On their own k-mesh, these sums have 1.28 states per eV and atom at the Fermi level.", "The resistivity times λ is 5.70 × 10⁻¹⁶ Ω m² at 4° from the normal to the bc plane, 5.93 at 4° from c and 6.45 along b, with a harmonic mean of 6.01."]}, "run_times": {"this_property": ["r²SCAN single point with band energies, 28 runs (10 atoms, 280 k-points): from 10 s (bands at 119 k-points) to 39 s (bands at 1,354 k-points) on 16 vCPUs, summing to 14 min.", "BoltzTraP2, band interpolation and Boltzmann transport, 4 runs (10 atoms): from 5 s (11 bands, 119 irreducible k-points) to 52 s (12 bands, 2,684 irreducible k-points) on 4 vCPUs (AMD EPYC), summing to 77 s.", "BoltzTraP2, band interpolation and Boltzmann transport, 2 runs (10 atoms, 12 bands): 2.7 min (7,352 irreducible k-points) and 18 min (16,248 irreducible k-points) on 32 vCPUs (AMD EPYC).", "Together these used 15 vCPU-hours."]}}